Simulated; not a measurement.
{"series": "Wet etching by HF₂⁻, with 4 further water molecules: M(OH)₂ with two M′H₃ groups, one of which leaves", "what_changes": "the elements M and M′", "about": "These values are gathered from the members' own records, and the series may have further members that aren't given here. A pair of members is compared in the methods that have both. The methods disagree on it if two put it in opposite orders, each by more than any stated margin, and it's otherwise too close to tell if one is within that margin. Signs are counted likewise. A percentage is null where the mean size is within the margin. Agreement between methods doesn't show that they're right.", "quantities": [{"quantity": "the free-energy barrier at 25 °C, in kJ/mol, as the largest rise from the separate reactants, their complex or an intermediate", "methods_and_checks": ["Each cluster is a free molecule, whose name gives the bond that breaks after a dash, or as atoms 1 and 2 of its SMILES, and one step's rate isn't a film's etch rate. The functionals' values are def2-TZVPD single points by PySCF 2.15.1, in SMD water unless another continuum is named, on B3LYP-D4's structures, which a learned potential proposed, and with B3LYP-D4's vibrations. Any CCSD(T) is Psi4 1.11's DLPNO, with MP2's correction to the basis limit and ωB97M-V's solvation. The separate reactants are the cluster alone, and the etchant with its waters, each at 1 mol/L but for water, which is pure. Every method's barrier is along the path whose top is the lowest found by ωB97M-V, though it may start from a minimum beside that path, and every method's highest free energy is on that same path, which needn't be the lowest by the other methods. These calculations missed their check against measurements. ωB97M-V's barriers are 13 kJ/mol (17%) off on average for molecules in water, and order 49 of 53 clearly different pairs rightly, but its differences are about as far off as the measured ones are large. Against films' etch rates it's 27 kJ/mol (30%) off for Si, Ge and their compounds, and 44 (54%) too low for metals' oxides. It orders only 24 of 35 clear pairs of films rightly, and wrongly makes nitride faster than silica in dilute HF, and Ge slower than Si in H₂O₂."], "members": [{"member": "Si(SiH₃)(OH)₂–SiH₃", "note": "Associative.", "ωB97M-V": 56.1, "PBE0-D3(BJ)": 54.6, "r²SCAN-D4": 49.3, "LC-ωPBE-D3(BJ)": 76.6, "ωB97M-V in C-PCM": 46.3}, {"member": "Si(GeH₃)(OH)₂–GeH₃", "note": "Associative.", "ωB97M-V": 51.2, "PBE0-D3(BJ)": 53.0, "r²SCAN-D4": 40.9, "LC-ωPBE-D3(BJ)": 63.0, "ωB97M-V in C-PCM": 41.8}, {"member": "Ge(SiH₃)(OH)₂–SiH₃", "note": "Direct.", "ωB97M-V": 141.5, "PBE0-D3(BJ)": 136.3, "r²SCAN-D4": 130.2, "LC-ωPBE-D3(BJ)": 157.7, "ωB97M-V in C-PCM": 136.7}, {"member": "Ge(GeH₃)(OH)₂–GeH₃", "note": "Associative.", "ωB97M-V": 126.2, "PBE0-D3(BJ)": 119.3, "r²SCAN-D4": 106.7, "LC-ωPBE-D3(BJ)": 137.9, "ωB97M-V in C-PCM": 115.5}], "agreement": {"margin": 4.0, "all methods": {"on_each_member's_sign": {"agree": 4, "disagree": 0}, "on_each_pair's_order": {"agree": 5, "disagree": 0, "too_close_to_tell": 1}}, "PBE0-D3(BJ) against ωB97M-V": {"on_each_member's_sign": {"agree": 4, "disagree": 0}, "on_each_pair's_order": {"agree": 5, "disagree": 0, "too_close_to_tell": 1}, "mean_difference": -2.95, "mean_absolute_difference_as_percent_of_the_mean_size": 4.1, "mean_absolute_difference_in_changes_between_members_as_percent_of_their_mean_size": 8.7}, "r²SCAN-D4 against ωB97M-V": {"on_each_member's_sign": {"agree": 4, "disagree": 0}, "on_each_pair's_order": {"agree": 6, "disagree": 0}, "mean_difference": -12.0, "mean_absolute_difference_as_percent_of_the_mean_size": 12.8, "mean_absolute_difference_in_changes_between_members_as_percent_of_their_mean_size": 11.5}, "LC-ωPBE-D3(BJ) against ωB97M-V": {"on_each_member's_sign": {"agree": 4, "disagree": 0}, "on_each_pair's_order": {"agree": 6, "disagree": 0}, "mean_difference": 15.0, "mean_absolute_difference_as_percent_of_the_mean_size": 16.1, "mean_absolute_difference_in_changes_between_members_as_percent_of_their_mean_size": 9.0}, "ωB97M-V in C-PCM against ωB97M-V": {"on_each_member's_sign": {"agree": 4, "disagree": 0}, "on_each_pair's_order": {"agree": 6, "disagree": 0}, "mean_difference": -8.68, "mean_absolute_difference_as_percent_of_the_mean_size": 9.3, "mean_absolute_difference_in_changes_between_members_as_percent_of_their_mean_size": 5.3}}}, {"quantity": "the path's highest free energy above the separate reactants at 25 °C, in kJ/mol", "methods_and_checks": ["Each cluster is a free molecule, whose name gives the bond that breaks after a dash, or as atoms 1 and 2 of its SMILES, and one step's rate isn't a film's etch rate. The functionals' values are def2-TZVPD single points by PySCF 2.15.1, in SMD water unless another continuum is named, on B3LYP-D4's structures, which a learned potential proposed, and with B3LYP-D4's vibrations. Any CCSD(T) is Psi4 1.11's DLPNO, with MP2's correction to the basis limit and ωB97M-V's solvation. The separate reactants are the cluster alone, and the etchant with its waters, each at 1 mol/L but for water, which is pure. Every method's barrier is along the path whose top is the lowest found by ωB97M-V, though it may start from a minimum beside that path, and every method's highest free energy is on that same path, which needn't be the lowest by the other methods. These calculations missed their check against measurements. ωB97M-V's barriers are 13 kJ/mol (17%) off on average for molecules in water, and order 49 of 53 clearly different pairs rightly, but its differences are about as far off as the measured ones are large. Against films' etch rates it's 27 kJ/mol (30%) off for Si, Ge and their compounds, and 44 (54%) too low for metals' oxides. It orders only 24 of 35 clear pairs of films rightly, and wrongly makes nitride faster than silica in dilute HF, and Ge slower than Si in H₂O₂."], "members": [{"member": "Si(SiH₃)(OH)₂–SiH₃", "ωB97M-V": 56.1, "PBE0-D3(BJ)": 54.6, "r²SCAN-D4": 49.3, "LC-ωPBE-D3(BJ)": 76.6, "ωB97M-V in C-PCM": 46.3}, {"member": "Si(GeH₃)(OH)₂–GeH₃", "ωB97M-V": 51.2, "PBE0-D3(BJ)": 53.0, "r²SCAN-D4": 40.9, "LC-ωPBE-D3(BJ)": 63.0, "ωB97M-V in C-PCM": 41.8}, {"member": "Ge(SiH₃)(OH)₂–SiH₃", "ωB97M-V": 141.5, "PBE0-D3(BJ)": 136.3, "r²SCAN-D4": 130.2, "LC-ωPBE-D3(BJ)": 157.7, "ωB97M-V in C-PCM": 136.7}, {"member": "Ge(GeH₃)(OH)₂–GeH₃", "ωB97M-V": 126.2, "PBE0-D3(BJ)": 119.3, "r²SCAN-D4": 106.7, "LC-ωPBE-D3(BJ)": 137.9, "ωB97M-V in C-PCM": 115.5}], "agreement": {"margin": 4.0, "all methods": {"on_each_member's_sign": {"agree": 4, "disagree": 0}, "on_each_pair's_order": {"agree": 5, "disagree": 0, "too_close_to_tell": 1}}, "PBE0-D3(BJ) against ωB97M-V": {"on_each_member's_sign": {"agree": 4, "disagree": 0}, "on_each_pair's_order": {"agree": 5, "disagree": 0, "too_close_to_tell": 1}, "mean_difference": -2.95, "mean_absolute_difference_as_percent_of_the_mean_size": 4.1, "mean_absolute_difference_in_changes_between_members_as_percent_of_their_mean_size": 8.7}, "r²SCAN-D4 against ωB97M-V": {"on_each_member's_sign": {"agree": 4, "disagree": 0}, "on_each_pair's_order": {"agree": 6, "disagree": 0}, "mean_difference": -12.0, "mean_absolute_difference_as_percent_of_the_mean_size": 12.8, "mean_absolute_difference_in_changes_between_members_as_percent_of_their_mean_size": 11.5}, "LC-ωPBE-D3(BJ) against ωB97M-V": {"on_each_member's_sign": {"agree": 4, "disagree": 0}, "on_each_pair's_order": {"agree": 6, "disagree": 0}, "mean_difference": 15.0, "mean_absolute_difference_as_percent_of_the_mean_size": 16.1, "mean_absolute_difference_in_changes_between_members_as_percent_of_their_mean_size": 9.0}, "ωB97M-V in C-PCM against ωB97M-V": {"on_each_member's_sign": {"agree": 4, "disagree": 0}, "on_each_pair's_order": {"agree": 6, "disagree": 0}, "mean_difference": -8.68, "mean_absolute_difference_as_percent_of_the_mean_size": 9.3, "mean_absolute_difference_in_changes_between_members_as_percent_of_their_mean_size": 5.3}}}]}